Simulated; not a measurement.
{"step": "Al(CH3)ClF* → Al(CH3)F* + Cl*", "face": "γ-TiAl(110)", "method": "r²SCAN+rVV10 single points in two plane-wave PAW programs, our DFT code and VASP 6.6.1 (at 600 eV, mostly on its GW or hard potentials, with real-space projectors and from a rough start in RPBE), on a saddle and the minima on its two sides, as rev-vdW-DF2 made them from a learned potential's path. They share the slab of 84 atoms, the k-mesh and the smearing. Both values are without spin, so that they can be compared. rev-vdW-DF2 found no moment at the saddle, though r²SCAN may have a lower, magnetic state. The minima needn't be the lowest states of the reactants and products, and a star marks what is adsorbed. This tests the programs, and says nothing of the functional's own error.", "bonded": {"before": "Al to 4 Al and 1 Ti; Cl to 1 Al; F to 1 Al", "top": "Al to 4 Al and 1 Ti; Cl to 2 Al; F to 1 Al", "after": "Al to 4 Al and 1 Ti; Cl to 2 Al; F to 1 Al"}, "top_above_the_minimum_before_it_eV": {"our DFT code": 0.303, "VASP": 0.305, "difference": "0.002 eV, 0.7% of their mean size"}, "top_above_the_minimum_after_it_eV": {"our DFT code": 0.05, "VASP": 0.051, "difference": "0.001 eV, of values near zero"}, "run_times": ["r²SCAN+rVV10 single point on a slab in our DFT code, with a search for lower electronic states, 3 runs (91 atoms): 150 to 215 s each on 16 vCPUs (AMD EPYC, Intel Xeon)."]}